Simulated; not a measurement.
{"title": "Br dissolved in VSi₂, between its sites and at its vacancies", "series": ["Br in silicides, at vacancies", "Br in silicides, between the sites", "Light impurities in VSi₂, at Si vacancies", "Light impurities in VSi₂, at V vacancies", "Light impurities in VSi₂, between the sites"], "method": "Plane-wave PAW DFT in VASP 6.6.1, in a neutral periodic cell of the ideal crystal, of fixed size, with no spin–orbit coupling. The supercells have no spin, though PBEsol tested the guest's main structures for a moment. The learned potentials PET-MAD-S 1.6 and PET-OMat-S 1.0 proposed structures and shaped the optimiser's steps, and give none of the values. r²SCAN relaxed them with quicker settings: a coarse 2×2×2 k-mesh, a smearing of 0.2 eV, a cutoff of 400 eV, and softer PAW datasets, some with fewer semicore shells. Those also gave the guest's force constants, by central differences with the host held still. Its final energies are single points at 500 eV, with the recommended or harder datasets, on a 5×4×4 mesh in the coarse mesh's density (Harris's energy), extrapolated from a smearing of 0.1 eV to none. For those each structure was given any symmetry that it had within 0.1 Å, and stretched to those datasets' lattice, which was relaxed at 800 eV. r²SCAN+rVV10, PBEsol and RPBE gave single points at those structures on the coarse mesh, stretched to each one's own lattice (for r²SCAN+rVV10 only to first order, by the pressure), and take r²SCAN's correction for the mesh and its force constants. Each relaxed its own gases and elements.", "search": "Each potential relaxed the guest from starts all over the crystal and within 2.8 Å of each vacancy, and shook the lowest forms. Forms with a neighbour of another element in the vacancy, and the guest at that neighbour's site, were also sought. r²SCAN screened the unlike low ones by single points, and relaxed the likeliest. A lower form can be missed, and the guest meets no other defect or guest. Twenty random cases were searched again, harder and from another seed but with the same potentials. They gave no lower interstitial, and one trap that was 0.04 eV lower. ", "definitions": "A solution energy is that of putting one guest atom in the crystal, in the lowest form found, and is positive where that costs energy. It's static unless it has the zero-point energies, of the guest and the gas alone. At a vacancy the guest may take the empty site or lie beside it, and the removed atom joins its own pure element (diamond-cubic Si; body-centred cubic V), so those energies are lower in a crystal that is poor in that element, and the sites are not for one equilibrium. A binding energy is that gained when an interstitial guest meets a vacancy that is already there. A solubility is the guests per host atom in equilibrium with 1 bar of each named gas, for an ideal gas and guests that don't meet. Above about −2 it only says how far the guest's activity must fall for the solution to be dilute, and any compound that the guest forms with the host would cap it. Values at a temperature count the guest's own harmonic vibrations and its equivalent places, but not the host's vibrations, expansion, melting or changes of phase, which can be worth a decade or two. A relaxation volume is the defect's swelling of the crystal at a fixed shape: the rise in the cell's pressure times its volume, over the bulk modulus for an even scaling of the perfect crystal. A free crystal's can differ much where the crystal is anisotropic or its atoms shift under pressure, and a small one even in sign. The strain energy is roughly what the even swelling would release, and hasn't been taken off.", "known_errors": "We found no sound measurement for this sort of guest and host, so these values are unchecked. In tests, a still finer mesh moved solution and binding energies by up to 0.07 eV (6%) in eight cases, harder datasets at 600 eV by up to 0.04 eV (1%) in six, and a self-consistent density moved five solution energies by up to 0.03 eV (1%). Seventeen metals' vacancies were within 3% of a second program's. The fine mesh's own correction can be 0.6 eV (20 to 60%), so the other methods, which borrow it, aren't wholly independent. The cell's size wasn't tested. Relaxation volumes come from the coarse mesh, and were up to 12% off for five interstitials, and probably about 20% for copper's vacancy, though one doubtful test gave 50%.", "doubts": ["Some of these results are doubtful; see the notes after them."], "host": {"name": "VSi₂", "structure": "CrSi₂ type", "space_group": "P6_222 (180)", "r²SCAN lattice constants, Å": [4.532, 4.532, 6.327], "r²SCAN bulk modulus, under a uniform stretch with no relaxation, GPa": 189, "supercell": "162 sites, about 13 Å or more from their images", "formation energy, eV per atom": {"r²SCAN": -0.46, "r²SCAN+rVV10": -0.49, "PBEsol": -0.59, "RPBE": -0.45}, "r²SCAN mean Bader charges, e": {"V": 0.86, "Si": -0.43}}, "forms": {"as an interstitial": {"solution energy, eV": {"from Br₂ gas": {"static": {"r²SCAN": 8.02, "r²SCAN+rVV10": 7.87, "PBEsol": 7.52, "RPBE": 7.91}, "with zero-point energies": {"r²SCAN": 8.04, "r²SCAN+rVV10": 7.9, "PBEsol": 7.55, "RPBE": 7.93}}, "from HBr, leaving H₂": {"static": {"r²SCAN": 8.56, "r²SCAN+rVV10": 8.41, "PBEsol": 8.05, "RPBE": 8.38}, "with zero-point energies": {"r²SCAN": 8.57, "r²SCAN+rVV10": 8.41, "PBEsol": 8.06, "RPBE": 8.39}}}, "agreement": "r²SCAN, r²SCAN+rVV10, PBEsol and RPBE put the static solution energy from Br₂ gas from 7.52 to 8.02 eV, a spread of 6% of r²SCAN's value.", "log₁₀ of the solubility in this form": {"under Br₂": {"100 °C": {"r²SCAN": -113.4, "r²SCAN+rVV10": -111.5, "PBEsol": -106.7, "RPBE": -111.9}, "400 °C": {"r²SCAN": -65.0, "r²SCAN+rVV10": -63.9, "PBEsol": -61.2, "RPBE": -64.1}, "800 °C": {"r²SCAN": -42.4, "r²SCAN+rVV10": -41.7, "PBEsol": -40.1, "RPBE": -41.9}}, "under HBr and H₂": {"100 °C": {"r²SCAN": -121.1, "r²SCAN+rVV10": -119.0, "PBEsol": -114.3, "RPBE": -118.8}, "400 °C": {"r²SCAN": -69.4, "r²SCAN+rVV10": -68.3, "PBEsol": -65.6, "RPBE": -68.1}, "800 °C": {"r²SCAN": -45.4, "r²SCAN+rVV10": -44.6, "PBEsol": -43.0, "RPBE": -44.6}}}, "r²SCAN's lowest form": {"form": "The guest is on a site of Si, 0.02 Å from its centre. Site with no atom of its own within 0.7 Å: Si (2.6 Å from the guest). An atom of Si (2.9 Å from the guest) lies off the sites, or shares one. An atom of Si (3.5 Å from the guest) lies off the sites, or shares one.", "guest's nearest atoms' distances, Å": {"V": [2.52, 2.52, 2.6, 2.63, 2.71], "Si": [2.67, 2.67, 2.73, 2.79, 2.87, 3.08, 3.09, 3.19, 3.24]}, "guest's Bader charge, e": -0.71, "guest's Bader volume, Å³": 17.1, "quanta of the guest's vibrations, meV": [23, 23, 26], "relaxation volume, Å³": 27.8, "strain energy of the fixed cell, eV": 0.23, "atoms around the guest (x y z from it, Å)": "V -1.10 0.66 -2.16; V 1.23 0.66 2.10; V 2.26 -1.27 -0.01; V -2.25 -1.36 -0.02; Si -1.22 -0.70 2.27; Si 1.22 -0.70 -2.27; V 0.05 2.71 -0.01; Si 0.02 -2.73 -0.01; Si 2.38 1.46 -0.02; Si -2.69 0.93 -0.39; Si 1.13 -1.94 2.12; Si -1.08 -1.95 -2.14; Si 1.22 2.03 -2.14; Si -0.66 2.02 2.44"}}, "at the Si vacancy": {"lone vacancy's formation energy, eV": {"r²SCAN": 2.22, "r²SCAN+rVV10": 2.34, "PBEsol": 2.53, "RPBE": 2.09}, "solution energy, with the making of the vacancy, eV": {"from Br₂ gas": {"static": {"r²SCAN": 3.52, "r²SCAN+rVV10": 3.34, "PBEsol": 3.13, "RPBE": 3.72}, "with zero-point energies": {"r²SCAN": 3.55, "r²SCAN+rVV10": 3.37, "PBEsol": 3.15, "RPBE": 3.75}}, "from HBr, leaving H₂": {"static": {"r²SCAN": 4.06, "r²SCAN+rVV10": 3.87, "PBEsol": 3.66, "RPBE": 4.19}, "with zero-point energies": {"r²SCAN": 4.07, "r²SCAN+rVV10": 3.88, "PBEsol": 3.67, "RPBE": 4.21}}}, "binding energy, eV": {"static": {"r²SCAN": 6.72, "r²SCAN+rVV10": 6.87, "PBEsol": 6.93, "RPBE": 6.28}, "with zero-point energies": {"r²SCAN": 6.72, "r²SCAN+rVV10": 6.87, "PBEsol": 6.93, "RPBE": 6.27}}, "agreement": "r²SCAN, r²SCAN+rVV10, PBEsol and RPBE put the static binding energy from 6.28 to 6.93 eV, a spread of 10% of r²SCAN's value.", "log₁₀ of the vacancies per host atom that would trap half of the guests": {"100 °C": {"r²SCAN": -90.5, "r²SCAN+rVV10": -92.6, "PBEsol": -93.4, "RPBE": -84.5}, "400 °C": {"r²SCAN": -50.1, "r²SCAN+rVV10": -51.2, "PBEsol": -51.7, "RPBE": -46.8}, "800 °C": {"r²SCAN": -31.3, "r²SCAN+rVV10": -32.1, "PBEsol": -32.3, "RPBE": -29.2}}, "in r²SCAN": {"form": "The guest is on a site of Si, 0.04 Å from its centre.", "guest's nearest atoms' distances, Å": {"V": [2.48, 2.48, 2.57, 2.57, 2.7], "Si": [2.65, 2.65, 2.69, 2.8, 2.8, 3.05, 3.05, 3.2, 3.2]}, "guest's Bader charge, e": -0.75, "guest's Bader volume, Å³": 16.7, "quanta of the guest's vibrations, meV": [25, 25, 27], "relaxation volume, Å³": 6.5, "strain energy of the fixed cell, eV": 0.01, "atoms around the guest (x y z from it, Å)": "V 1.20 -0.62 2.08; V 0.07 1.35 -2.08; V -2.19 1.34 0.00; V 0.06 -2.57 0.00; Si -1.17 0.72 2.27; Si 0.04 -1.37 -2.27; Si -2.33 -1.34 0.00; V 2.34 1.35 0.00; Si 0.12 2.79 0.01; Si 2.48 -1.29 -0.01; Si -2.20 0.01 -2.12; Si -1.09 -1.91 2.12; Si 2.39 0.02 -2.13; Si 1.21 2.06 2.13"}}, "at the V vacancy": {"lone vacancy's formation energy, eV": {"r²SCAN": 3.3, "r²SCAN+rVV10": 3.36, "PBEsol": 3.22, "RPBE": 3.01}, "solution energy, with the making of the vacancy, eV": {"from Br₂ gas": {"static": {"r²SCAN": 7.37, "r²SCAN+rVV10": 7.19, "PBEsol": 6.52, "RPBE": 7.11}, "with zero-point energies": {"r²SCAN": 7.4, "r²SCAN+rVV10": 7.21, "PBEsol": 6.55, "RPBE": 7.14}}, "from HBr, leaving H₂": {"static": {"r²SCAN": 7.92, "r²SCAN+rVV10": 7.72, "PBEsol": 7.05, "RPBE": 7.59}, "with zero-point energies": {"r²SCAN": 7.92, "r²SCAN+rVV10": 7.73, "PBEsol": 7.06, "RPBE": 7.6}}}, "binding energy, eV": {"static": {"r²SCAN": 3.94, "r²SCAN+rVV10": 4.05, "PBEsol": 4.22, "RPBE": 3.8}, "with zero-point energies": {"r²SCAN": 3.94, "r²SCAN+rVV10": 4.05, "PBEsol": 4.22, "RPBE": 3.8}}, "agreement": "r²SCAN, r²SCAN+rVV10, PBEsol and RPBE put the static binding energy from 3.80 to 4.22 eV, a spread of 11% of r²SCAN's value.", "log₁₀ of the vacancies per host atom that would trap half of the guests": {"100 °C": {"r²SCAN": -53.7, "r²SCAN+rVV10": -55.2, "PBEsol": -57.5, "RPBE": -51.8}, "400 °C": {"r²SCAN": -30.0, "r²SCAN+rVV10": -30.8, "PBEsol": -32.1, "RPBE": -28.9}, "800 °C": {"r²SCAN": -19.0, "r²SCAN+rVV10": -19.5, "PBEsol": -20.3, "RPBE": -18.3}}, "in r²SCAN": {"form": "The guest is on a site of Si, 0.08 Å from its centre. An atom of Si (2.9 Å from the guest) stands on a site of V.", "guest's nearest atoms' distances, Å": {"V": [2.44, 2.58, 2.59, 2.65], "Si": [2.66, 2.72, 2.73, 2.77, 2.78, 2.89, 3.1, 3.14]}, "guest's Bader charge, e": -0.69, "guest's Bader volume, Å³": 17.1, "quanta of the guest's vibrations, meV": [22, 24, 26], "relaxation volume, Å³": 12.4, "strain energy of the fixed cell, eV": 0.04, "atoms around the guest (x y z from it, Å)": "V -0.02 1.27 -2.08; V 2.24 1.28 -0.02; V -2.26 1.26 0.02; V 0.06 -2.65 0.07; Si -0.03 -1.46 -2.23; Si -1.26 0.71 2.30; Si 0.04 2.73 0.02; Si -2.38 -1.42 0.01; Si 2.40 -1.40 -0.01; Si 1.27 -1.28 2.25; Si -2.27 -0.07 -2.10; Si 2.31 -0.07 -2.12; Si 1.13 2.02 2.16; Si -1.20 -2.03 2.12"}}}, "notes_on_the_results": {"doubts": ["In the lowest interstitial at least one of the host's atoms has left its own site, which may take a high barrier. The values assume that such an atom stays near, though it may go off altogether and leave the guest with a vacancy. By the quicker settings, the guest in the undisturbed crystal lies about 1.9 eV higher, and would have a higher solution energy, a stronger binding to vacancies and perhaps a lower barrier, by up to that much."]}, "run_times": ["a perfect crystal, relaxed in r²SCAN in VASP, 4 runs (1 to 9 atoms): 64 to 695 s each on 32 vCPUs (AMD EPYC, Intel Xeon).", "a perfect crystal, relaxed in PBEsol in VASP, 3 runs (1 to 9 atoms): 35 to 189 s each on 32 vCPUs (AMD EPYC, Intel Xeon).", "a perfect crystal, relaxed in RPBE in VASP, 3 runs (1 to 9 atoms): 33 to 356 s each on 32 vCPUs (AMD EPYC, Intel Xeon).", "a perfect crystal, relaxed in r²SCAN+rVV10 in VASP, 3 runs (1 to 9 atoms): 77 to 387 s each on 32 vCPUs (AMD EPYC).", "a reference gas, relaxed in r²SCAN in VASP, with its vibrations, 3 runs (2 atoms): 171 to 225 s each on 16 vCPUs (AMD EPYC).", "a reference gas, relaxed in PBEsol in VASP, with its vibrations, 3 runs (2 atoms): 78 to 195 s each on 16 vCPUs (AMD EPYC).", "a reference gas, relaxed in RPBE in VASP, with its vibrations, 3 runs (2 atoms): 80 to 177 s each on 16 vCPUs (AMD EPYC).", "a reference gas, relaxed in r²SCAN+rVV10 in VASP, with its vibrations, 3 runs (2 atoms): 389 to 766 s each on 16 vCPUs (AMD EPYC).", "single points in r²SCAN and r²SCAN+rVV10 in VASP, with Bader charges by critic2, and r²SCAN's levels on the fine mesh, 8 runs (161 to 163 atoms): 5,026 to 8,447 s each on 32 vCPUs (AMD EPYC).", "a PBEsol single point in VASP, on the coarse mesh, 8 runs (161 to 163 atoms): 1,165 to 2,088 s each on 16 vCPUs (AMD EPYC, Intel Xeon).", "a RPBE single point in VASP, on the coarse mesh, 8 runs (161 to 163 atoms): 1,265 to 2,221 s each on 16 vCPUs (AMD EPYC).", "a search for forms and paths with the learned potential PET-MAD-S 1.6, which only proposes structures (163 atoms): 4,502 s on 8 vCPUs (AMD EPYC).", "a search for forms and paths with the learned potential PET-OMat-S 1.0, which only proposes structures (163 atoms): 1,628 s on 8 vCPUs (AMD EPYC).", "the choice of the next runs, with any further paths from the learned potential PET-MAD-S 1.6, 8 runs: 2 to 7 s each on 4 vCPUs (AMD EPYC, Intel Xeon).", "a r²SCAN single point in VASP, to screen a proposed structure, 69 runs (161 to 163 atoms): 926 to 2,984 s each on 16 vCPUs (AMD EPYC, Intel Xeon).", "a r²SCAN relaxation in VASP, with the guest's force constants, 7 runs (162 to 163 atoms): 3,677 to 7,498 s each on 32 vCPUs (AMD EPYC, Intel Xeon).", "a r²SCAN search for a saddle in VASP, with the guest's force constants and a descent to its ends, 4 runs (163 atoms): 2,292 to 10,900 s each on 32 vCPUs (AMD EPYC).", "PBEsol single points in VASP, with and without spin, 4 runs (162 to 163 atoms): 3,322 to 6,182 s each on 16 vCPUs (AMD EPYC).", "a search for single sites' forms with the learned potential PET-MAD-S 1.6, which only proposes structures, 2 runs (161 atoms): 650 to 816 s each on 4 vCPUs (AMD EPYC).", "a search for single sites' forms with the learned potential PET-OMat-S 1.0, which only proposes structures, 2 runs (161 atoms): 433 to 639 s each on 4 vCPUs (AMD EPYC).", "a r²SCAN relaxation in VASP, 2 runs (161 atoms): 1,402 to 1,714 s each on 32 vCPUs (AMD EPYC, Intel Xeon).", "a search for the guest's forms at a vacancy with the learned potential PET-MAD-S 1.6, which only proposes structures, 4 runs (162 atoms): 279 to 512 s each on 8 vCPUs (AMD EPYC).", "a search for the guest's forms at a vacancy with the learned potential PET-OMat-S 1.0, which only proposes structures, 2 runs (162 atoms): 192 to 197 s each on 8 vCPUs (AMD EPYC)."]}